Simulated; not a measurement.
{"property": "how strain changes a point defect's energies", "host": "polar orthorhombic HfO2", "formula": "HfO2", "defect": "Al on a site of Hf paired with La on a site of Hf", "symbol": "Al_Hf–La_Hf", "method": "Plane-wave PAW DFT, in a supercell of 144 sites with one k-point away from Γ, Gaussian smearing of 0.01 eV and no symmetry, at 0 K and without vibrations, dispersion or spin–orbit coupling. Each charge starts from its own lowest site, structure and spin, which a search of many sites, rebonded shapes and random moves had found in r²SCAN and HSE06, without strain and with an older build. HSE06 relaxed the atoms to 0.005 eV/Å without strain, and to 0.01 at each strain of the series. DD-r²SCAN and r²SCAN each moved the atoms again, without strain. Each method has its own lattice and elastic constants, and its cutoff's middle is 510 eV in HSE06, 570 eV in DD-r²SCAN and 570 eV in r²SCAN. DD-r²SCAN is a dielectric-dependent global hybrid on r²SCAN, whose 21.2% of exact exchange is the inverse of r²SCAN's optical permittivity. Each relaxed cell was searched for lower electronic states. A strained one starts from the unstrained structure and magnetic order, so another form may come lower under strain. Dipoles come from the stress less the perfect supercell's, averaged over the defect's own symmetry. Charged formation energies have Kumagai and Oba's correction, with r²SCAN's static permittivity and its slope in the strain. Their dipoles take the band edge's own slope, in place of the program's estimated offset.", "known_error": "Against measurements, and as a share of their mean size, HSE06 missed the volumes of 12 dopants in Si, Ge, GaAs and diamond by 20% on average, the pressure shifts of 16 levels in Si, Ge, GaAs and InP by 19%, and the traceless dipoles of 6 defects in Si and diamond by 26%, with every clear sign right. Most of those levels' shifts are largely the band's own. No other host was checked, and so no oxide or nitride.", "definitions": "Strain and stress are positive in tension. The conventional cell's a lies along x and its b in the plane of x and y, and tensors are listed as xx, yy, zz, yz, xz and xy. The elastic dipole is minus the formation energy's slope in the strain, with the atoms' chemical potentials fixed. The relaxation volume is that energy's slope in the pressure, where 1 Å³ is 6.24 meV/GPa. It's the crystal's change of volume at a fixed number of sites. An atom's listed neighbours are only its nearest, and may leave out bonds that are over about a tenth longer. A charged defect's values depend on where its electrons go, and have the Fermi level tied to the valence band's top unless they name the conduction band. Where a strain splits either edge, dipoles and slopes take its mean, while the series takes the highest valence state and the lowest conduction one. Under biaxial strain the crystal is a film on the named plane with a free face, and under uniaxial stress a bar along the named direction with free sides, both by linear elasticity. The values hold only for the printed form and its copies under the host's symmetry. Any form on an unlike site or along an unlike bond wasn't strained, though it can lie close in energy and have slopes of the other sign.", "notes": ["By the search it can also take the charge 0 and +1, at which it wasn't strained."], "host_crystal": {"space_group": "Pca2_1", "a_b_c_Å": {"HSE06": [5.245, 5.034, 5.061], "DD-r²SCAN": [5.226, 5.017, 5.043], "r²SCAN": [5.246, 5.03, 5.059]}, "volume_per_atom_Å3": {"HSE06": 11.14, "DD-r²SCAN": 11.02, "r²SCAN": 11.12}, "bulk_modulus_GPa": {"HSE06": 222, "DD-r²SCAN": 235, "r²SCAN": 223}, "elastic_constants_in_HSE06_GPa": {"C11": 384, "C12": 146, "C13": 108, "C22": 425, "C23": 134, "C33": 416, "C44": 100, "C55": 93, "C66": 137}, "band_gap_eV": {"HSE06": 6.09, "DD-r²SCAN": 6.9, "r²SCAN": 4.94}, "gap_under_pressure_meV_per_GPa": {"HSE06": 8.8, "DD-r²SCAN": 11.3, "r²SCAN": 11.1}, "dipole_to_add_per_unit_charge_for_the_conduction_band_in_HSE06_eV": [-0.1, 2.9, 3.4, 0.0, 0.0, 0.0]}, "states": [{"charge": -2, "net_spin_μB": 0, "structure_in_HSE06": {"point_group_within_0.1_Å": "1", "in_words": "One Al has 4 O at 1.83 to 1.91 Å and 1 O at 2.14 Å, and lies 0.38 Å from a site of Hf, which in the perfect crystal has 7 neighbours at a mean 2.15 Å. One La has 7 O at 2.30 to 2.50 Å and 1 O at 2.96 Å, and lies 0.23 Å from a site of Hf, which in the perfect crystal has 7 neighbours at a mean 2.15 Å. The host's other largest moves are O by 0.50 Å and O by 0.49 Å.", "nearest_atoms_Å": ["Al -1.25 -1.15 0.15", "La 1.25 1.14 -0.15", "O -0.64 -0.28 1.64", "O 0.23 -0.78 -0.90", "O -2.09 0.28 -0.75", "O -2.56 -2.22 1.02", "O -0.06 -2.69 1.05", "O -0.12 2.43 1.21", "O 3.27 0.25 -0.92", "O 1.98 0.27 1.94", "O -0.31 2.43 -1.49", "O 2.53 2.77 -1.48", "O 2.66 2.72 1.19", "O 0.03 -3.13 -1.62"]}, "Bader_charges_and_volumes_in_HSE06": "Al +2.58 e and 3.7 Å³; La +2.18 e and 16.1 Å³; the perfect host's Hf +2.78 e and 9.7 Å³; the perfect host's O -1.39 e and 11.9 Å³", "elastic_dipole_eV": {"HSE06": [8.9, 17.7, 16.4, 7.2, 3.9, -3.7], "DD-r²SCAN": [9.5, 18.4, 16.9, 7.1, 3.9, -4.0], "r²SCAN": [8.9, 17.6, 16.4, 6.8, 3.7, -3.7]}, "relaxation_volume_Å3": {"HSE06": 10.1, "DD-r²SCAN": 10.0, "r²SCAN": 10.1}, "relaxation_volume_with_the_Fermi_level_at_the_conduction_band_Å3": {"HSE06": 7.3, "DD-r²SCAN": 6.4, "r²SCAN": 6.6}, "slopes_of_the_formation_energy": {"meV_per_%_of_biaxial_strain": {"(0 0 1)": {"HSE06": -171, "DD-r²SCAN": -178, "r²SCAN": -167}}, "meV_per_%_of_strain_under_uniaxial_stress": {"[1 0 0]": {"HSE06": -10, "DD-r²SCAN": -9, "r²SCAN": -8}}}}], "agreement_of_the_methods": "Each of the defect's volumes and slopes has 3 methods. Of the 4 that aren't close to zero, they agree on every sign, and their range is a median 9% of the largest size.", "series_in_HSE06": {"hydrostatic_pressure": {"volume_change_%": [-1.5, 0.0, 1.5], "pressure_GPa": [3.48, 0.0, -3.15], "band_gap_eV": [6.121, 6.085, 6.062], "charge_-2": {"change_in_formation_energy_meV": [207, 0, -211], "mean_distance_from_Al_to_its_4_nearest_O_Å": [1.864, 1.867, 1.87], "mean_distance_from_La_to_its_7_nearest_O_Å": [2.379, 2.388, 2.398]}}, "biaxial_strain_on_(0 0 1)": {"strain_%": [-2.0, -1.0, 0.0, 1.0, 2.0], "stress_GPa": [-10.51, -5.04, 0.0, 4.52, 8.34], "volume_change_per_unit_strain": 1.42, "band_gap_eV": [6.093, 6.098, 6.085, 6.081, 6.102], "rise_of_the_valence_top_beyond_its_mean_slope_meV": [17, -2, 0, -3, -18], "charge_-2": {"change_in_formation_energy_meV": [225, 156, 0, -182, -375], "mean_distance_from_Al_to_its_4_nearest_O_Å": [1.864, 1.865, 1.867, 1.866, 1.861], "mean_distance_from_La_to_its_7_nearest_O_Å": [2.374, 2.38, 2.388, 2.398, 2.409]}}, "uniaxial_stress_along_[1 0 0]": {"strain_%": [-1.0, 0.0, 1.0], "stress_GPa": [-3.36, 0.0, 3.11], "volume_change_per_unit_strain": 0.54, "band_gap_eV": [6.071, 6.085, 6.102], "charge_-2": {"change_in_formation_energy_meV": [4, 0, -15], "mean_distance_from_Al_to_its_4_nearest_O_Å": [1.866, 1.867, 1.867], "mean_distance_from_La_to_its_7_nearest_O_Å": [2.386, 2.388, 2.39]}}}, "run_times": ["HSE06 relaxation and search for lower states of the perfect supercell, in the DFT code (144 atoms): 43 s on one H200.", "HSE06 relaxation and search for lower states, in the DFT code (144 atoms): 42 s on one H100.", "HSE06 relaxations and searches for lower states under strain of the perfect supercell, in the DFT code, 3 runs (144 atoms): 71 to 142 s each on one H200.", "HSE06 relaxations and searches for lower states under strain, in the DFT code (144 atoms): 293 s on one H100.", "DD-r²SCAN relaxation and search for lower states of the perfect supercell, in the DFT code (144 atoms): 57 s on one H100.", "DD-r²SCAN relaxation and search for lower states, in the DFT code (144 atoms): 55 s on one H100.", "r²SCAN relaxation and search for lower states of the perfect supercell, in the DFT code (144 atoms): 171 s on 16 vCPUs (AMD EPYC).", "r²SCAN relaxation and search for lower states, in the DFT code (144 atoms): 268 s on 16 vCPUs (AMD EPYC 9755)."]}